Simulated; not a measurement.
{"property": "how strain changes a point defect's energies", "host": "rhombohedral LaAlO3", "formula": "LaAlO3", "defect": "Sn on a site of Al", "symbol": "Sn_Al", "method": "Plane-wave PAW DFT, in a supercell of 160 sites with one k-point away from Γ, Gaussian smearing of 0.01 eV and no symmetry, at 0 K and without vibrations, dispersion or spin–orbit coupling. Each charge starts from its own lowest site, structure and spin, which a search of many sites, rebonded shapes and random moves had found in r²SCAN and HSE06, without strain. HSE06 relaxed the atoms to 0.005 eV/Å without strain, and to 0.01 at each strain of the series. DD-r²SCAN and r²SCAN each moved the atoms again, without strain. Each method has its own lattice and elastic constants, and its cutoff's middle is 510 eV in HSE06, 570 eV in DD-r²SCAN and 570 eV in r²SCAN. DD-r²SCAN is a dielectric-dependent global hybrid on r²SCAN, whose 22.6% of exact exchange is the inverse of r²SCAN's optical permittivity. Each relaxed cell was searched for lower electronic states. A strained one starts from the unstrained structure and magnetic order, so another form may come lower under strain. Dipoles come from the stress less the perfect supercell's, averaged over the defect's own symmetry. Charged formation energies have Kumagai and Oba's correction, with r²SCAN's static permittivity and its slope in the strain. Their dipoles take the band edge's own slope, in place of the program's estimated offset.", "known_error": "Against measurements, and as a share of their mean size, HSE06 missed the volumes of 12 dopants in Si, Ge, GaAs and diamond by 20% on average, the pressure shifts of 16 levels in Si, Ge, GaAs and InP by 19%, and the traceless dipoles of 6 defects in Si and diamond by 26%, with every clear sign right. Most of those levels' shifts are largely the band's own. No other host was checked, and so no oxide or nitride.", "definitions": "Strain and stress are positive in tension. The conventional cell's a lies along x and its b in the plane of x and y, and tensors are listed as xx, yy, zz, yz, xz and xy. The elastic dipole is minus the formation energy's slope in the strain, with the atoms' chemical potentials fixed. The relaxation volume is that energy's slope in the pressure, where 1 Å³ is 6.24 meV/GPa. It's the crystal's change of volume at a fixed number of sites. An atom's listed neighbours are only its nearest, and may leave out bonds that are over about a tenth longer. A charged defect's values depend on where its electrons go, and have the Fermi level tied to the valence band's top unless they name the conduction band. Where a strain splits either edge, dipoles and slopes take its mean, while the series takes the highest valence state and the lowest conduction one. Under biaxial strain the crystal is a film on the named plane with a free face, and under uniaxial stress a bar along the named direction with free sides, both by linear elasticity. Planes or directions that are alike in HSE06 are listed apart where another method tells them apart. They may be alike only by chance. Otherwise that method's state has less symmetry, or a slight distortion was averaged away in HSE06, and then which of them is singled out is arbitrary. Slopes are for the printed orientation under each equivalent plane or direction. The series takes at each sign the one that lowers the energy most, as if the defect could turn. Each charge is oriented and turned by itself, so the difference of two charges' printed slopes needn't be a level's. The values hold only for the printed form and its copies under the host's symmetry. Any form on an unlike site or along an unlike bond wasn't strained, though it can lie close in energy and have slopes of the other sign.", "notes": ["This host's stress is far from linear in a strain of 1%, so its elastic constants, and the volumes and slopes that rest on them, are rough.", "At a biaxial strain of -2% in HSE06, the charge +1 may have changed its form, as an atom moved 0.17 Å and its energy is 33 meV lower than the stresses account for.", "At a biaxial strain of +1% in HSE06, the charge -1 may have changed its form, as an atom moved 0.77 Å and its energy is 76 meV lower than the stresses account for.", "At a biaxial strain of +2% in HSE06, the charge -1 may have changed its form, as an atom moved 0.76 Å.", "At a uniaxial strain of +1% in HSE06, the charge -1 may have changed its form, as its energy is 18 meV higher than the stresses account for.", "The series has no value for the charge -1 at a biaxial strain of -2%, since the whole supercell distorted, so the strained host may not be stable around it."], "host_crystal": {"space_group": "R-3c", "a_b_c_Å": {"HSE06": [5.359, 5.359, 13.07], "DD-r²SCAN": [5.341, 5.341, 13.046], "r²SCAN": [5.369, 5.369, 13.111]}, "volume_per_atom_Å3": {"HSE06": 10.83, "DD-r²SCAN": 10.74, "r²SCAN": 10.91}, "bulk_modulus_GPa": {"HSE06": 200, "DD-r²SCAN": 211, "r²SCAN": 200}, "elastic_constants_in_HSE06_GPa": {"C11": 333, "C12": 166, "C13": 95, "C14": 47, "C24": -47, "C33": 425, "C44": 115, "C56": 47, "C66": 83}, "band_gap_eV": {"HSE06": 5.46, "DD-r²SCAN": 6.22, "r²SCAN": 4.39}, "gap_under_pressure_meV_per_GPa": {"HSE06": -9.1, "DD-r²SCAN": -8.3, "r²SCAN": -5.9}, "dipole_to_add_per_unit_charge_for_the_conduction_band_in_HSE06_eV": [-3.9, -3.9, 2.6, 0.0, 0.0, 0.0]}, "states": [{"charge": 1, "net_spin_μB": 0, "structure_in_HSE06": {"point_group_within_0.1_Å": "-3", "in_words": "One Sn has 6 O at 2.00 Å, and lies on a site of Al, which in the perfect crystal has 6 neighbours at a mean 1.90 Å.", "nearest_atoms_Å": ["Sn 0.00 0.00 0.00", "O -0.28 1.61 1.14", "O 0.28 -1.61 -1.14", "O -1.25 -1.05 1.14", "O 1.26 1.05 -1.14", "O 1.54 -0.57 1.13", "O -1.54 0.57 -1.13"]}, "Bader_charges_and_volumes_in_HSE06": "Sn +2.62 e and 8.5 Å³; the perfect host's Al +2.59 e and 3.1 Å³; the perfect host's La +2.19 e and 16.3 Å³; the perfect host's O -1.59 e and 11.6 Å³", "elastic_dipole_eV": {"HSE06": [17.6, 17.6, 15.3, 0.0, 0.0, 0.0], "DD-r²SCAN": [18.1, 18.1, 15.7, 0.0, 0.0, 0.0], "r²SCAN": [17.7, 17.7, 15.4, 0.0, 0.0, 0.0]}, "relaxation_volume_Å3": {"HSE06": 13.5, "DD-r²SCAN": 13.2, "r²SCAN": 13.6}, "relaxation_volume_with_the_Fermi_level_at_the_conduction_band_Å3": {"HSE06": 12.0, "DD-r²SCAN": 11.8, "r²SCAN": 12.6}, "slopes_of_the_formation_energy": {"meV_per_%_of_biaxial_strain": {"(0 0 1)": {"HSE06": -283, "DD-r²SCAN": -293, "r²SCAN": -286}}, "meV_per_%_of_strain_under_uniaxial_stress": {"[1 0 0], [1 1 0], [0 1 0]": {"HSE06": -62, "DD-r²SCAN": -69, "r²SCAN": -64}}}}, {"charge": -1, "net_spin_μB": 0, "structure_in_HSE06": {"point_group_within_0.1_Å": "1", "in_words": "One Sn has 6 O at 2.11 to 2.19 Å, and lies 0.31 Å from a site of Al, which in the perfect crystal has 6 neighbours at a mean 1.90 Å. The host's other largest moves are O by 0.83 Å, O by 0.67 Å, O by 0.51 Å and O by 0.32 Å.", "nearest_atoms_Å": ["Sn 0.00 0.00 0.00", "O 1.12 -0.99 1.49", "O -1.48 1.26 -0.82", "O -0.73 -1.96 -0.66", "O -1.66 -0.54 1.32", "O 1.54 1.44 -0.53", "O -0.02 1.57 1.53", "O -1.43 -4.23 -0.94", "O 2.68 3.48 -1.09"]}, "Bader_charges_and_volumes_in_HSE06": "Sn +1.61 e and 13.0 Å³", "elastic_dipole_eV": {"HSE06": [24.0, 40.9, 24.6, -3.2, 3.7, 13.8], "DD-r²SCAN": [24.9, 41.3, 23.6, -3.2, 4.5, 13.4], "r²SCAN": [23.8, 39.8, 23.2, -3.0, 4.0, 12.9]}, "relaxation_volume_Å3": {"HSE06": 24.0, "DD-r²SCAN": 22.8, "r²SCAN": 23.2}, "relaxation_volume_with_the_Fermi_level_at_the_conduction_band_Å3": {"HSE06": 25.4, "DD-r²SCAN": 24.2, "r²SCAN": 24.2}, "slopes_of_the_formation_energy": {"meV_per_%_of_biaxial_strain": {"(0 0 1)": {"HSE06": -538, "DD-r²SCAN": -558, "r²SCAN": -533}}, "meV_per_%_of_strain_under_uniaxial_stress": {"[1 0 0]": {"HSE06": -8, "DD-r²SCAN": -26, "r²SCAN": -15}, "[1 1 0]": {"HSE06": -341, "DD-r²SCAN": -338, "r²SCAN": -323}, "[0 1 0]": {"HSE06": -8, "DD-r²SCAN": -29, "r²SCAN": -21}}}}], "levels": [{"transition": "(+1/-1)", "notes": ["In r²SCAN it lies outside the gap."], "above_the_valence_band_eV": {"HSE06": 5.31, "DD-r²SCAN": 5.98, "r²SCAN": 4.5}, "growth_of_its_distance_from_the_valence_band_meV_per_GPa": {"HSE06": 33, "DD-r²SCAN": 30, "r²SCAN": 30}, "growth_of_its_distance_from_the_conduction_band_meV_per_GPa": {"HSE06": -42, "DD-r²SCAN": -39, "r²SCAN": -36}}], "agreement_of_the_methods": "Each of the defect's volumes and slopes has 3 methods. Of the 12 that aren't close to zero, they agree on every sign, and their range is a median 6% of the largest size. They agree on the order of the charges' volumes.", "series_in_HSE06": {"hydrostatic_pressure": {"volume_change_%": [-1.5, 0.0, 1.5], "pressure_GPa": [3.1, 0.0, -2.89], "band_gap_eV": [5.426, 5.456, 5.486], "charge_+1": {"change_in_formation_energy_meV": [258, 0, -246], "the_same_at_the_conduction_band_meV": [228, 0, -217], "mean_distance_from_Sn_to_its_6_nearest_O_Å": [1.985, 1.995, 2.005]}, "charge_-1": {"change_in_formation_energy_meV": [451, 0, -447], "mean_distance_from_Sn_to_its_6_nearest_O_Å": [2.144, 2.161, 2.179]}, "(+1/-1)_above_the_valence_band_eV": [5.406, 5.31, 5.21]}, "biaxial_strain_on_(0 0 1)": {"strain_%": [-2.0, -1.0, 0.0, 1.0, 2.0], "stress_GPa": [-9.81, -4.72, 0.0, 4.4, 8.5], "volume_change_per_unit_strain": 1.55, "band_gap_eV": [5.244, 5.36, 5.456, 5.516, 5.526], "rise_of_the_valence_top_beyond_its_mean_slope_meV": [13, 3, 0, 23, 87], "charge_+1": {"change_in_formation_energy_meV": [553, 294, 0, -250, -442], "the_same_at_the_conduction_band_meV": [341, 198, 0, -190, -372], "mean_distance_from_Sn_to_its_6_nearest_O_Å": [1.976, 1.984, 1.995, 2.006, 2.018]}, "charge_-1": {"change_in_formation_energy_meV": [null, 496, 0, -709, -1450], "mean_distance_from_Sn_to_its_6_nearest_O_Å": [null, 2.146, 2.161, 2.2, 2.219]}, "(+1/-1)_above_the_valence_band_eV": [null, 5.411, 5.31, 5.081, 4.806], "notes": ["At -1%, (+1/-1) lies in the conduction band, so the charge -1 isn't stable in the gap there, though the supercell holds it."]}, "uniaxial_stress_along_[1 0 0]_unless_another_is_named": {"strain_%": [-1.0, 0.0, 1.0], "stress_GPa": [-2.82, 0.0, 3.0], "volume_change_per_unit_strain": 0.34, "band_gap_eV": [4.99, 5.456, 5.163], "rise_of_the_valence_top_beyond_its_mean_slope_meV": [78, 0, 32], "charge_+1": {"change_in_formation_energy_meV": [139, 0, -32], "the_same_at_the_conduction_band_meV": [-327, 0, -325], "mean_distance_from_Sn_to_its_6_nearest_O_Å": [1.992, 1.995, 1.998]}, "charge_-1": {"direction": ["[1 0 0]", null, "[1 1 0]"], "change_in_formation_energy_meV": [-46, 0, -316], "mean_distance_from_Sn_to_its_6_nearest_O_Å": [2.158, 2.161, 2.167]}, "(+1/-1)_above_the_valence_band_eV": [5.218, 5.31, 5.168], "notes": ["At -1% and +1%, (+1/-1) lies in the conduction band, so the charge -1 isn't stable in the gap there, though the supercell holds it."]}}, "run_times": ["HSE06 relaxation and search for lower states of the perfect supercell, in the DFT code (160 atoms): 37 s on one H200.", "HSE06 relaxation and search for lower states, in the DFT code, 4 runs (160 atoms): 30 to 41 s each on one H100.", "HSE06 relaxations and searches for lower states under strain of the perfect supercell, in the DFT code, 4 runs (160 atoms): 50 to 96 s each on one H200.", "HSE06 relaxations and searches for lower states under strain, in the DFT code, 2 runs (160 atoms): 223 to 230 s each on one H100.", "DD-r²SCAN relaxation and search for lower states of the perfect supercell, in the DFT code (160 atoms): 49 s on one H200.", "DD-r²SCAN relaxation and search for lower states, in the DFT code, 2 runs (160 atoms): 43 to 47 s each on one H100.", "r²SCAN relaxation and search for lower states of the perfect supercell, in the DFT code (160 atoms): 339 s on 8 vCPUs (AMD EPYC).", "r²SCAN relaxation and search for lower states, in the DFT code, 2 runs (160 atoms): 180 to 286 s each on 8 vCPUs (AMD EPYC 9755)."]}